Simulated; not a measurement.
{"formula": "Fr2TeBr4Cl2", "space_group": "I4/mmm", "property": "band gap", "method": {"name": "HSE06, without phonons or spin–orbit coupling, but for the values that name the coupling", "program": "dft", "known_error": "In our tests on 150 semiconductors to which it gave 1 to 4 eV, HSE06 missed the measured gap by 0.3 eV on average, and was up to about 1 eV too narrow in ionic ones."}, "notes": ["The change that spin–orbit coupling makes to the gap is from HSE06 made self-consistent with it.", "In our tests on 16 gaps under 4 eV, HSE06 with the coupling was 0.2 eV narrower than measured on average, and it can be 1 eV narrower in an ionic crystal.", "Coordinates of k are in the reciprocal axes of the conventional cell.", "The remaining notes are on the crystal's structure and ground state.", "Nearly all the compounds of Fr from which the hull is built are copies of like elements' compounds, so a missing competing phase is likelier than usual."], "structure": {"cell": {"a": 7.633, "c": 10.901}, "sites": [["Fr", "4d", 0, 0.5, 0.25], ["Te", "2a", 0, 0, 0], ["Br", "8h", 0.2518, 0.2518, 0], ["Cl", "4e", 0, 0, 0.2349]], "relaxed_in": "r²SCAN+rVV10", "starting_structure": "a guess, made by putting other elements into another crystal's structure, with its cell estimated from like compounds, by learned potentials and a fit to DFT's volumes"}, "values": {"band_gap_eV": 2.66, "gap_type": "indirect", "valence_top_at": "zone-boundary point k = (0.5, 0.5, 0.5)", "conduction_bottom_at": "zone-boundary point k = (0.5, 0, 0.5)", "least_direct_gap_eV": 3.02, "least_direct_gap_at": "zone-boundary point k = (0.5, 0, 0.5)", "band_gap_with_spin_orbit_eV": 2.56, "least_direct_gap_with_spin_orbit_eV": 2.9}, "ground_state": {"method": "r²SCAN+rVV10", "program": "dft", "energy_above_hull_meV_per_atom": 3, "band_gap_eV": 2.23, "band_gap_with_spin_orbit_eV": 2.14, "magnetic_order": "none"}, "run_times": {"this_property": ["HSE06 single point with band energies, 2 runs (9 atoms): 6 s (16 k-points, bands at 2 k-points) and 17 s (3×3×3 k-mesh, bands at 4 k-points) on 16 vCPUs.", "HSE06+SOC single point with band energies (9 atoms, 16 k-points, bands at 2 k-points): 4.3 min on 32 vCPUs (Intel Xeon).", "Together these used 2.4 vCPU-hours."]}}